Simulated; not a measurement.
{"material": "F-43m NiMnSb(100) on Fm-3m PbS(100)", "family": "metals on semiconductors and insulators", "design": {"substrate": "PbS", "film": "NiMnSb", "fit": 1}, "method": "One abrupt interface between two stoichiometric slabs in vacuum, at 0 K, with the film strained to the substrate. Indices are on the axes of each space group's standard setting. Each crystal was relaxed beforehand in r²SCAN+rVV10 in VASP. The learned potential PET-MAD ranked its faces and endings, and with D3 chose the arrangement, and but for magnetic metals and some other magnets set the film's thinning and inner displacements and each slab's far face, which DFT holds as they are. r²SCAN+rVV10 in our DFT code (PAW, 480 eV, dipole correction) relaxed up to 6 Å on each side of the interface, and the same atoms of each slab alone, for up to three pairs of endings. The values are those of the pair with the highest work of separation less the cost of its two cuts, which is the potential's less what the bare slabs gain in DFT. Band edges are those of the unstrained bulk crystals in HSE06, plus any spin–orbit shift, lined up by the atoms' potentials in each slab's middle, and followed to the interface along any field there. The spin–orbit shifts of PbS are HSE06's own, on that build. They're how far the whole zone's edges move, against the mean potential, when the coupling is turned on.", "check_against_measurements": {"summary": "The barriers were compared with published measurements on 249 pairs, whatever face was measured and with a pair's two barriers related by its measured gap, and were 0.45 eV off for electrons and 0.53 for holes (root mean square), with the largest misses on wide gaps. Their differences between two substrates under one metal beat predicting none, though for electrons only narrowly without the gaps of over 5 eV, but those between two metals on one substrate didn't: they were 0.44 eV off against 0.38, though 70% of those measured at 0.2 eV or more had the right sign. The works were compared with those of 62 pairs, mostly from liquid drops on ceramics or glass and then raised by 28% (the median by which the solid metals' calculated surface energies exceed their liquids' measured surface tensions), and were 0.76 J/m² too high on average, most of all on nitrides, SiC and diamond, and their differences were worse than predicting none (1.04 against 0.54 J/m²). The dipole is unchecked. Where two metals' barriers were calculated to differ by 0.65 eV or more, the measured difference was typically a third of that, so a ranking of metals is the calculation's, and may not hold in real contacts. The 25 electron barriers that were calculated at 0.6 eV or less, with 1.5 eV or more for holes, were 0.5 eV too low on average. About a fifth of the library was added after this comparison: most of its magnets, ordered alloys and semimetals, every crystal of over 24 atoms, and those with Pr, Nd or a noble gas. Eleven electron barriers with those metals, seven of them Cr's, were then 0.77 eV off, or 0.43 without Cr on BN, which was 2.2 eV too low. Three more were stopped unfinished.", "properties": {"electron barrier": {"bar": "missed, with an error in a change of substrate of 0.63 eV, against a bar of 0.40 and 1.31 for predicting no change", "least_change_taken_as_resolved": "0.65 eV"}, "hole barrier": {"bar": "missed, with an error in a change of substrate of 0.80 eV, against a bar of 0.40 and 1.71 for predicting no change", "least_change_taken_as_resolved": "0.8 eV"}}, "failed": {"a barrier's change between two metals on one substrate": "an error of 0.44 eV, against a bar of 0.40 and 0.38 for predicting no change", "work of separation": "an error in a change of 1.04 J/m², against a bar of 0.45 and 0.54 for predicting no change"}}, "known_limit": "Against measurements of liquid metals on crystals with a gap, this method's works of separation did worse than predicting no change. They are those of ideal, clean faces, and can be many times the measured ones, above all on diamond, SiC and nitrides. Our DFT code often warns that a k-mesh, which is shifted off Γ, lacks the crystal's symmetry. For 107 bulk crystals with that warning, the HSE06 gaps were within 0.1 eV of VASP's. Its effect on the slabs is untested.", "warnings": ["r²SCAN often makes a magnetic metal's moments too large, as it may NiMnSb's.", "Nothing tests how far the two crystals would react in time, or whether this interface could be grown. Other faces, endings or oxygen contents can give very different values."], "caution": "Some of these results are doubtful; see the notes after them.", "substrate": {"formula": "PbS", "space_group": "Fm-3m", "lattice_lengths_A": [5.944, 5.944, 5.944], "face": "(100)", "cells_in_the_ending": 1, "outer_planes_before_relaxing": "PbS, PbS at 3.0 Å", "on_the_relaxed_bare_face": "each element's outermost atom lies at a depth of 0.0 Å for Pb and 0.1 Å for S", "hse06_gap_eV": 0.3, "r2scan_rvv10_gap_without_spin_orbit_coupling_eV": 0.59, "spin_orbit_coupling_included": true, "bare_ionisation_energy_eV": 4.4, "bare_electron_affinity_eV": 4.1}, "film": {"formula": "NiMnSb", "space_group": "F-43m", "lattice_lengths_A": [5.867, 5.867, 5.867], "face": "(100)", "cells_in_the_ending": 1, "outer_planes_before_relaxing": "Ni, MnSb at 1.5 Å, Ni at 2.9 Å", "on_the_relaxed_bare_face": "each element's outermost atom lies at a depth of 0.0 Å for Ni, 1.3 Å for Sb and 1.3 Å for Mn", "note": "The lattice lengths are the unstrained crystal's, and the bare levels the strained film's.", "bare_work_function_eV": 3.94}, "fit": "1 cell of NiMnSb(100) on 1 of PbS(100), with [01-1] along [011], in 17.7 Å² and 28 atoms; the film is strained by +1.3% and +1.3% in the plane and −1.5% along its normal", "values": {"electron_barrier_eV": null, "hole_barrier_eV": null, "work_of_separation_J_per_m2": 1.93, "shortest_distance_across_A": 2.34, "interface_dipole_eV": null}, "standard_errors": {"electron_barrier_eV": null, "hole_barrier_eV": null, "interface_dipole_eV": null}, "definitions": {"electron_barrier_eV": "The substrate's conduction edge less the Fermi level.", "hole_barrier_eV": "The Fermi level less the substrate's valence edge.", "work_of_separation_J_per_m2": "The energy to part the interface into two relaxed slabs, with the film still strained.", "shortest_distance_across_A": "The shortest distance between an atom of the substrate and one of the film.", "interface_dipole_eV": "How far joining raises the film's levels against the substrate's, from where a common vacuum level puts them.", "standard_errors": "Rough allowances for tied endings, a field in a slab, charge in r²SCAN's bands or a semimetal's gap on the k-mesh. They aren't statistical, and leave out the method's own error."}, "search": ["the learned potential PET-MAD, with D3's dispersion, relaxed 32 placings of 2 pairs of endings, and has a work of separation of 2.27 J/m² for this one", "PbS ends, before relaxing and in one cell of its face, in PbS, PbS at 3.0 Å", "NiMnSb ends, before relaxing and in one cell of its face, in Ni, MnSb at 1.5 Å, Ni at 2.9 Å", "the potential has no spin, and was given Ti in place of Mn", "in the search, magnetic NiMnSb kept its bulk's structure throughout"], "other_endings": null, "bonding": "shortest distance across 2.34 Å (Ni–S, the film's atom first); contacts within 1.17 times their covalent radii and 0.7 Å of both atoms' shortest: Ni–S 11.3 per nm² at 2.34–2.35 Å, Mn–S 5.7 per nm² at 2.48 Å, Ni–Pb 11.3 per nm² at 2.73–2.75 Å, Sb–Pb 5.7 per nm² at 3.30 Å", "magnetism": ["bulk NiMnSb is ferromagnetic, with 3.9 µB on Mn and 4.0 µB for each formula unit, which came lowest from 9 collinear starts in VASP's r²SCAN before it was relaxed, by 77 meV for each magnetic atom; longer and non-collinear orders weren't tried, and the real crystal's may differ", "in our DFT code's spheres, which differ from VASP's, its magnetic atoms nearest the interface have 3.9 µB on Mn, against 3.9 µB on Mn at the bare face; inside the slab they have 3.9 µB on Mn", "with spins started as in the bulk, the joined cell has 16.6 µB, and its parts 17.0"], "moments_of_the_structures_atoms_bohr_magnetons": [0.0, 0.0, 0.0, 0.0, 0.0, 0.0, 0.0, 0.0, 0.0, 0.0, 0.0, 0.0, 0.0, 0.0, 0.0, -0.02, 4.13, -0.1, 0.12, 3.88, -0.06, 0.23, 3.88, -0.05, 0.19, 3.9, -0.04, 0.09], "structure": {"cell_A": [[4.203, 0.0, 0.0], [0.0, 4.203, 0.0], [0.0, 0.0, 46.08]], "symbols": "Pb S Pb S Pb S Pb S Pb S Pb S Pb S Pb S Mn Sb Ni Mn Sb Ni Mn Sb Ni Mn Sb Ni", "substrate_atoms": 16, "positions_from_the_learned_potential_A": [[2.11, 2.1, 6.77], [0.01, 0.01, 6.81], [0.0, 4.2, 9.59], [2.11, 2.1, 9.54], [2.1, 2.1, 12.7], [0.0, 0.0, 12.7], [0.0, 0.0, 15.67], [2.1, 2.1, 15.67], [2.1, 2.1, 18.64], [0.0, 0.0, 18.64], [0.0, 0.0, 21.61], [2.1, 2.1, 21.61], [2.16, 2.1, 24.44], [4.11, 0.01, 24.52], [1.64, 4.15, 27.28], [3.74, 2.08, 28.17], [1.64, 4.11, 39.31], [3.74, 2.01, 39.31], [3.74, 4.11, 37.87], [3.74, 2.01, 36.42], [1.64, 4.11, 36.42], [1.64, 2.01, 34.98], [1.64, 4.11, 33.53], [3.74, 2.01, 33.53], [3.74, 4.11, 32.09], [3.74, 2.01, 30.64], [1.64, 4.11, 30.64], [1.64, 2.01, 29.2]], "relaxed_positions_A": [[2.11, 2.1, 6.77], [0.01, 0.01, 6.81], [0.0, 4.2, 9.59], [2.11, 2.1, 9.54], [2.1, 2.1, 12.7], [0.0, 0.0, 12.7], [0.0, 0.0, 15.67], [2.1, 2.1, 15.67], [2.1, 2.1, 18.64], [0.0, 0.0, 18.64], [0.0, 0.0, 21.61], [2.1, 2.1, 21.61], [2.19, 2.1, 24.46], [4.12, -0.0, 24.42], [1.65, 4.14, 27.39], [3.74, 2.05, 28.12], [1.64, 4.11, 39.33], [3.74, 2.01, 39.33], [3.74, 4.11, 37.89], [3.74, 2.01, 36.44], [1.64, 4.11, 36.44], [1.64, 2.01, 35.0], [1.64, 4.11, 33.56], [3.74, 2.01, 33.54], [3.74, 4.12, 32.09], [3.74, 2.02, 30.6], [1.64, 4.12, 30.69], [1.64, 2.03, 29.16]], "largest_force_eV_per_A": 0.032}, "notes_on_the_results": {"warnings": ["Spin–orbit coupling may close or invert PbS's gap, so its edges may be out by a few tenths of an eV.", "The Fermi level has reached r²SCAN's own conduction band, whose carriers hold it back, so the barriers are less sure. The edges are read just behind the relaxed atoms.", "The joined cell has rearranged, moving an atom of S in PbS by 1.7 Å, and another search could end elsewhere.", "The comparison with measurements had no search of the whole zone, and took every spin–orbit shift from r²SCAN, so it doesn't test how the edges of PbS are found here."], "why_null": "Values of electron_barrier_eV, hole_barrier_eV, interface_dipole_eV and other_endings that aren't known to be sound are left out."}, "run_times": ["structure search with the learned potential PET-MAD and D3 (28 atoms): 95 s on 16 vCPUs (AMD EPYC).", "r²SCAN+rVV10 potentials and edges of a bulk crystal in our DFT code (2 atoms): 5 s on 16 vCPUs (AMD EPYC).", "HSE06 band edges of a bulk crystal in our DFT code (2 atoms): 8 s on 16 vCPUs (AMD EPYC).", "r²SCAN+rVV10 relaxation of a slab in our DFT code, 5 runs (12 to 28 atoms): 21 to 332 s each on 16 vCPUs (Intel Xeon).", "r²SCAN+rVV10 single point of a slab in our DFT code, 5 runs (12 to 28 atoms): 14 to 204 s each on 16 vCPUs (AMD EPYC, Intel Xeon).", "HSE06 band edges of PbS, at listed points and over the zone, in our DFT code (2 atoms): 9 s on 16 vCPUs (AMD EPYC).", "HSE06 band edges of PbS over the zone, without and with spin–orbit coupling, each started from r²SCAN, in our DFT code (2 atoms): 54 s on 16 vCPUs (Intel Xeon)."]}